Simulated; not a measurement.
{"material": "I-42m Cu₂ZnSiTe₄(001) on Pbcm CaNb₂O₄(100)", "family": "junctions of semiconductors and insulators", "design": {"substrate": "CaNb2O4", "film": "Cu2ZnSiTe4", "fit": 1}, "method": "One abrupt interface between two stoichiometric slabs in vacuum, at 0 K, with the film strained to the substrate. Indices are on the axes of each space group's standard setting. Each crystal was relaxed beforehand in r²SCAN+rVV10 in VASP. The learned potential PET-MAD ranked its faces and endings, and with D3 chose the arrangement, and but for magnetic metals and some other magnets set the film's thinning and inner displacements and each slab's far face, which DFT holds as they are. r²SCAN+rVV10 in our DFT code (PAW, 480 eV, dipole correction) relaxed up to 6 Å on each side of the interface, and the same atoms of each slab alone, for up to three pairs of endings. The values are those of the pair with the highest work of separation less the cost of its two cuts, which is the potential's less what the bare slabs gain in DFT. Band edges are those of the unstrained bulk crystals in HSE06, plus any spin–orbit shift from r²SCAN in VASP, lined up by the atoms' potentials in each slab's middle, and followed to the interface along any field there.", "check_against_measurements": {"summary": "The valence offsets were compared with published measurements on 103 pairs, whatever face was measured, and the conduction offsets on 40, many of them derived from measured gaps. They were 0.91 and 0.93 eV off (root mean square). Half of the valence offsets were within 0.38 eV, but 19 missed by over 1 eV, and the worst by 3.9 eV. Sorted afterwards, those with a face that is said to be made neutral by a partly filled plane, or with a warning of a field, did no better than predicting no change, and those with a gap of over 6 eV were about 1.2 eV off. The work and the dipole are unchecked. About a fifth of the library was added after this comparison: most of its magnets, ordered alloys and semimetals, every crystal of over 24 atoms, and those with Pr, Nd or a noble gas.", "properties": {"valence offset": {"bar": "missed, with a mean error in a change of 0.92 eV, against a bar of 0.35 and 1.76 for predicting no change", "least_change_taken_as_resolved": "0.95 eV"}, "conduction offset": {"bar": "missed, with a mean error in a change of 0.70 eV, against a bar of 0.35 and 1.42 for predicting no change", "least_change_taken_as_resolved": "0.95 eV"}}}, "warnings": ["Only those faces of CaNb₂O₄ that have small cells were tried, so it may have one of lower energy.", "Nothing tests how far the two crystals would react in time, or whether this interface could be grown. Other faces, endings or oxygen contents can give very different values."], "caution": "Some of these results are doubtful; see the notes after them.", "substrate": {"formula": "CaNb2O4", "space_group": "Pbcm", "lattice_lengths_A": [5.048, 11.88, 5.831], "face": "(100)", "cells_in_the_ending": 1, "outer_planes_before_relaxing": "Nb₂, O₄ at 0.8 Å, Ca₂Nb₂ at 2.4 Å (the cut goes through a plane of O₈, and leaves it partly filled, with O₄)", "on_the_relaxed_bare_face": "each element's outermost atom lies at a depth of 0.0 Å for Nb, 0.7 Å for O and 2.3 Å for Ca", "hse06_gap_eV": 2.09, "r2scan_rvv10_gap_without_spin_orbit_coupling_eV": 1.5, "spin_orbit_coupling_included": true, "bare_ionisation_energy_eV": 4.18, "bare_electron_affinity_eV": 2.08}, "film": {"formula": "Cu2ZnSiTe4", "space_group": "I-42m", "lattice_lengths_A": [5.952, 5.952, 11.845], "face": "(001)", "cells_in_the_ending": 1, "outer_planes_before_relaxing": "Cu, Te₂ at 1.4 Å, ZnSi at 3.0 Å (the cut goes through a plane of Cu₂, and leaves it partly filled, with Cu)", "on_the_relaxed_bare_face": "each element's outermost atom lies at a depth of 0.0 Å for Cu, 0.1 Å for Te, 1.7 Å for Zn and 1.8 Å for Si", "note": "The lattice lengths are the unstrained crystal's, and the bare levels the strained film's.", "hse06_gap_eV": 0.88, "r2scan_rvv10_gap_without_spin_orbit_coupling_eV": 0.5, "spin_orbit_coupling_included": true, "bare_ionisation_energy_eV": 4.85, "bare_electron_affinity_eV": 3.97}, "fit": "2 cells of Cu₂ZnSiTe₄(001) on 1 of CaNb₂O₄(100), with [010] along [001], in 69.3 Å² and 204 atoms; the film is strained by −0.2% and −2.0% in the plane and +1.4% along its normal", "values": {"valence_offset_eV": -0.03, "conduction_offset_eV": -1.24, "work_of_separation_J_per_m2": 0.95, "shortest_distance_across_A": 2.6, "interface_dipole_eV": 0.65, "alignment": "between types I and II, as the two valence edges are nearly level"}, "standard_errors": {"valence_offset_eV": 0.06, "conduction_offset_eV": 0.06, "interface_dipole_eV": 0.06}, "definitions": {"valence_offset_eV": "The film's valence edge less the substrate's.", "conduction_offset_eV": "The film's conduction edge less the substrate's.", "work_of_separation_J_per_m2": "The energy to part the interface into two relaxed slabs, with the film still strained.", "shortest_distance_across_A": "The shortest distance between an atom of the substrate and one of the film.", "interface_dipole_eV": "How far joining raises the film's levels against the substrate's, from where a common vacuum level puts them.", "standard_errors": "Rough allowances for tied endings, a field in a slab, charge in r²SCAN's bands or a semimetal's gap on the k-mesh. They aren't statistical, and leave out the method's own error."}, "search": ["the learned potential PET-MAD, with D3's dispersion, relaxed 32 placings of 2 pairs of endings, and has a work of separation of 0.99 J/m² for this one", "CaNb₂O₄ ends, before relaxing and in one cell of its face, in Nb₂, O₄ at 0.8 Å, Ca₂Nb₂ at 2.4 Å (the cut goes through a plane of O₈, and leaves it partly filled, with O₄)", "Cu₂ZnSiTe₄ ends, before relaxing and in one cell of its face, in Cu, Te₂ at 1.4 Å, ZnSi at 3.0 Å (the cut goes through a plane of Cu₂, and leaves it partly filled, with Cu)"], "other_endings": ["in the same DFT with CaNb₂O₄ ending in Nb₂, O₄ at 0.8 Å, Ca₂ at 1.8 Å, Nb₂ at 2.5 Å (the cut goes through a plane of O₈, and leaves it partly filled, with O₄), which ranks 0.25 J/m² behind: valence offset −0.31 eV, conduction offset −1.52 eV, dipole +1.23 eV and work of separation 0.93 J/m², with a bare ionisation energy of 3.31 eV for CaNb₂O₄ and Cu–Nb nearest across (its joined cell's furthest atom, of Cu, moved 2.13 Å; less sure, for a field in a slab, states deep in a bare slab's gap, a rearranged joined cell and a rearranged bare slab)"], "bonding": "shortest distance across 2.60 Å (Cu–O, the film's atom first); contacts within 1.17 times their covalent radii and 0.7 Å of both atoms' shortest: Cu–Nb 2.9 per nm² at 2.70–3.19 Å, Zn–Nb 2.9 per nm² at 2.82–2.91 Å, Te–Nb 4.3 per nm² at 2.84–3.02 Å", "structure": {"cell_A": [[5.831, 0.0, 0.0], [0.0, 11.88, 0.0], [0.0, 0.0, 64.0]], "symbols": "Nb Nb O O O O Ca Ca Nb Nb O O O O O O O O Nb Nb Ca Ca Nb Nb O O O O O O O O Nb Nb Ca Ca Nb Nb O O O O O O O O Nb Nb Ca Ca Nb Nb O O O O O O O O Nb Nb Ca Ca Nb Nb O O O O O O O O Nb Nb Ca Ca Nb Nb O O O O O O O O Nb Nb Ca Ca Nb Nb O O O O O O O O Nb Nb Ca Ca Nb Nb O O O O O O O O Nb Nb Ca Ca Nb Nb O O O O O O O O Nb Nb Ca Ca O O O O Nb Nb Cu Te Te Zn Si Te Te Cu Cu Te Te Zn Si Te Te Cu Cu Te Te Zn Si Te Te Cu Cu Te Te Zn Si Te Te Cu Cu Te Te Zn Si Te Te Cu Cu Te Te Zn Si Te Te Cu Cu Te Te Zn Si Te Te Cu Cu Te Te Zn Si Te Te Cu", "substrate_atoms": 140, "positions_from_the_learned_potential_A": [[0.0, 8.91, 7.16], [2.92, 8.91, 7.16], [4.37, 7.62, 7.8], [1.46, 10.2, 7.8], [4.37, 10.25, 7.82], [1.46, 7.57, 7.82], [4.37, 0.11, 9.48], [1.46, 5.83, 9.47], [4.37, 8.88, 9.54], [1.46, 8.94, 9.54], [2.9, 1.63, 10.38], [0.01, 1.63, 10.38], [2.92, 4.32, 10.38], [5.82, 4.31, 10.38], [2.94, 10.24, 10.37], [5.81, 10.24, 10.37], [2.89, 7.58, 10.36], [0.02, 7.58, 10.36], [1.46, 3.02, 11.15], [4.37, 2.92, 11.15], [1.46, 11.85, 11.31], [4.37, 5.97, 11.31], [5.83, 8.91, 12.08], [2.91, 8.91, 12.08], [1.46, 1.71, 12.8], [4.37, 4.23, 12.8], [1.46, 4.27, 12.81], [4.38, 1.67, 12.81], [4.37, 7.6, 12.9], [1.46, 10.22, 12.9], [4.37, 10.18, 12.92], [1.46, 7.64, 12.91], [0.0, 2.97, 13.64], [2.92, 2.97, 13.64], [4.37, 0.04, 14.41], [1.46, 5.9, 14.41], [4.37, 8.87, 14.58], [1.46, 8.95, 14.58], [2.89, 1.64, 15.34], [0.03, 1.64, 15.34], [2.94, 4.3, 15.34], [5.8, 4.3, 15.34], [2.94, 10.24, 15.42], [5.8, 10.24, 15.42], [2.89, 7.58, 15.42], [0.03, 7.58, 15.42], [1.46, 3.01, 16.18], [4.37, 2.93, 16.18], [1.46, 11.84, 16.35], [4.37, 5.98, 16.35], [0.0, 8.91, 17.12], [2.92, 8.91, 17.12], [1.46, 1.7, 17.84], [4.37, 4.24, 17.84], [1.46, 4.28, 17.87], [4.37, 1.66, 17.87], [4.37, 7.6, 17.94], [1.46, 10.22, 17.94], [4.37, 10.18, 17.97], [1.46, 7.64, 17.97], [0.0, 2.97, 18.69], [2.92, 2.97, 18.69], [4.37, 0.04, 19.46], [1.46, 5.9, 19.46], [4.37, 8.87, 19.62], [1.46, 8.95, 19.62], [2.89, 1.64, 20.39], [0.03, 1.64, 20.39], [2.94, 4.3, 20.39], [5.8, 4.3, 20.39], [2.94, 10.24, 20.47], [5.8, 10.24, 20.47], [2.89, 7.58, 20.47], [0.03, 7.58, 20.47], [1.46, 3.01, 21.23], [4.37, 2.93, 21.23], [1.46, 11.84, 21.39], [4.37, 5.98, 21.39], [0.0, 8.91, 22.17], [2.92, 8.91, 22.17], [1.46, 1.7, 22.88], [4.37, 4.24, 22.88], [1.46, 4.28, 22.92], [4.37, 1.66, 22.92], [4.37, 7.6, 22.99], [1.46, 10.22, 22.99], [4.37, 10.18, 23.02], [1.46, 7.64, 23.02], [0.0, 2.97, 23.74], [2.92, 2.97, 23.74], [4.37, 0.04, 24.51], [1.46, 5.9, 24.51], [4.37, 8.87, 24.67], [1.46, 8.95, 24.67], [2.89, 1.64, 25.44], [0.03, 1.64, 25.44], [2.94, 4.3, 25.44], [5.8, 4.3, 25.44], [2.94, 10.24, 25.52], [5.8, 10.24, 25.52], [2.89, 7.58, 25.52], [0.03, 7.58, 25.52], [1.46, 3.01, 26.28], [4.37, 2.93, 26.28], [1.46, 11.84, 26.44], [4.37, 5.98, 26.44], [0.0, 8.91, 27.21], [2.92, 8.91, 27.21], [1.46, 1.7, 27.93], [4.37, 4.24, 27.92], [1.46, 4.28, 27.94], [4.37, 1.66, 27.94], [4.38, 7.61, 28.04], [1.46, 10.2, 28.05], [4.37, 10.16, 28.06], [1.46, 7.65, 28.06], [5.83, 2.97, 28.76], [2.91, 2.97, 28.76], [4.37, 0.03, 29.56], [1.46, 5.91, 29.57], [4.38, 8.85, 29.72], [1.46, 8.96, 29.72], [2.89, 1.64, 30.44], [0.02, 1.64, 30.45], [2.94, 4.3, 30.46], [5.8, 4.3, 30.46], [2.93, 10.24, 30.49], [5.82, 10.24, 30.48], [2.92, 7.57, 30.49], [0.01, 7.57, 30.49], [1.45, 3.0, 31.28], [4.37, 2.94, 31.27], [1.46, 11.72, 31.51], [4.39, 6.08, 31.55], [1.46, 1.67, 32.91], [4.39, 4.21, 32.94], [1.46, 4.18, 32.94], [4.36, 1.71, 32.88], [0.0, 2.92, 33.79], [2.92, 2.92, 33.74], [0.38, 2.52, 56.84], [4.47, 4.13, 56.65], [2.13, 6.85, 56.66], [0.39, 5.49, 55.14], [3.3, 2.52, 55.07], [1.86, 3.96, 53.52], [4.74, 7.02, 53.53], [3.3, 5.49, 52.07], [0.38, 2.52, 52.07], [1.79, 6.93, 50.62], [4.8, 4.05, 50.62], [3.3, 2.52, 49.07], [0.39, 5.48, 49.07], [4.8, 6.93, 47.52], [1.8, 4.04, 47.52], [0.38, 2.52, 46.06], [3.3, 5.49, 46.07], [4.71, 3.96, 44.61], [1.88, 7.02, 44.61], [0.39, 5.49, 43.06], [3.3, 2.51, 43.06], [1.89, 3.96, 41.51], [4.72, 7.01, 41.51], [3.3, 5.49, 40.06], [0.38, 2.52, 40.06], [1.86, 7.03, 38.58], [4.8, 4.11, 38.57], [3.28, 8.57, 36.96], [0.3, 5.73, 37.05], [4.86, 7.17, 35.36], [1.57, 3.68, 36.1], [3.72, 4.97, 35.33], [0.38, 8.46, 56.84], [4.47, 10.07, 56.65], [2.13, 0.91, 56.66], [0.39, 11.43, 55.14], [3.3, 8.46, 55.07], [1.86, 9.9, 53.52], [4.74, 1.08, 53.53], [3.3, 11.43, 52.07], [0.38, 8.46, 52.07], [1.79, 0.99, 50.62], [4.8, 9.99, 50.62], [3.3, 8.46, 49.07], [0.39, 11.42, 49.07], [4.8, 0.99, 47.52], [1.8, 9.98, 47.52], [0.38, 8.46, 46.06], [3.3, 11.43, 46.07], [4.71, 9.9, 44.61], [1.88, 1.08, 44.61], [0.39, 11.43, 43.06], [3.3, 8.45, 43.06], [1.89, 9.9, 41.51], [4.72, 1.07, 41.51], [3.3, 11.43, 40.06], [0.38, 8.46, 40.06], [1.84, 0.97, 38.61], [4.77, 9.94, 38.63], [4.43, 2.89, 36.26], [0.5, 11.29, 37.17], [5.0, 0.49, 35.32], [1.86, 10.12, 35.42], [2.64, 1.0, 36.12]], "relaxed_positions_A": [[0.0, 8.91, 7.16], [2.92, 8.91, 7.16], [4.37, 7.62, 7.8], [1.46, 10.2, 7.8], [4.37, 10.25, 7.82], [1.46, 7.57, 7.82], [4.37, 0.11, 9.48], [1.46, 5.83, 9.47], [4.37, 8.88, 9.54], [1.46, 8.94, 9.54], [2.9, 1.63, 10.38], [0.01, 1.63, 10.38], [2.92, 4.32, 10.38], [5.82, 4.31, 10.38], [2.94, 10.24, 10.37], [5.81, 10.24, 10.37], [2.89, 7.58, 10.36], [0.02, 7.58, 10.36], [1.46, 3.02, 11.15], [4.37, 2.92, 11.15], [1.46, 11.85, 11.31], [4.37, 5.97, 11.31], [5.83, 8.91, 12.08], [2.91, 8.91, 12.08], [1.46, 1.71, 12.8], [4.37, 4.23, 12.8], [1.46, 4.27, 12.81], [4.38, 1.67, 12.81], [4.37, 7.6, 12.9], [1.46, 10.22, 12.9], [4.37, 10.18, 12.92], [1.46, 7.64, 12.91], [0.0, 2.97, 13.64], [2.92, 2.97, 13.64], [4.37, 0.04, 14.41], [1.46, 5.9, 14.41], [4.37, 8.87, 14.58], [1.46, 8.95, 14.58], [2.89, 1.64, 15.34], [0.03, 1.64, 15.34], [2.94, 4.3, 15.34], [5.8, 4.3, 15.34], [2.94, 10.24, 15.42], [5.8, 10.24, 15.42], [2.89, 7.58, 15.42], [0.03, 7.58, 15.42], [1.46, 3.01, 16.18], [4.37, 2.93, 16.18], [1.46, 11.84, 16.35], [4.37, 5.98, 16.35], [0.0, 8.91, 17.12], [2.92, 8.91, 17.12], [1.46, 1.7, 17.84], [4.37, 4.24, 17.84], [1.46, 4.28, 17.87], [4.37, 1.66, 17.87], [4.37, 7.6, 17.94], [1.46, 10.22, 17.94], [4.37, 10.18, 17.97], [1.46, 7.64, 17.97], [0.0, 2.97, 18.69], [2.92, 2.97, 18.69], [4.37, 0.04, 19.46], [1.46, 5.9, 19.46], [4.37, 8.87, 19.62], [1.46, 8.95, 19.62], [2.89, 1.64, 20.39], [0.03, 1.64, 20.39], [2.94, 4.3, 20.39], [5.8, 4.3, 20.39], [2.94, 10.24, 20.47], [5.8, 10.24, 20.47], [2.89, 7.58, 20.47], [0.03, 7.58, 20.47], [1.46, 3.01, 21.23], [4.37, 2.93, 21.23], [1.46, 11.84, 21.39], [4.37, 5.98, 21.39], [0.0, 8.91, 22.17], [2.92, 8.91, 22.17], [1.46, 1.7, 22.88], [4.37, 4.24, 22.88], [1.46, 4.28, 22.92], [4.37, 1.66, 22.92], [4.37, 7.6, 22.99], [1.46, 10.22, 22.99], [4.37, 10.18, 23.02], [1.46, 7.64, 23.02], [0.0, 2.97, 23.74], [2.92, 2.97, 23.74], [4.37, 0.04, 24.51], [1.46, 5.9, 24.51], [4.37, 8.87, 24.67], [1.46, 8.95, 24.67], [2.89, 1.64, 25.44], [0.03, 1.64, 25.44], [2.94, 4.3, 25.44], [5.8, 4.3, 25.44], [2.94, 10.24, 25.52], [5.8, 10.24, 25.52], [2.89, 7.58, 25.52], [0.03, 7.58, 25.52], [1.46, 3.01, 26.28], [4.37, 2.93, 26.28], [1.46, 11.84, 26.44], [4.37, 5.98, 26.44], [0.0, 8.91, 27.21], [2.92, 8.91, 27.21], [1.46, 1.7, 27.91], [4.37, 4.24, 27.91], [1.46, 4.28, 27.95], [4.37, 1.66, 27.95], [4.37, 7.63, 28.04], [1.46, 10.19, 28.04], [4.37, 10.15, 28.08], [1.46, 7.67, 28.08], [5.83, 2.97, 28.76], [2.92, 2.97, 28.76], [4.37, 0.02, 29.56], [1.46, 5.91, 29.57], [4.37, 8.86, 29.75], [1.46, 8.94, 29.75], [2.89, 1.63, 30.44], [0.03, 1.63, 30.44], [2.95, 4.3, 30.46], [5.8, 4.3, 30.46], [2.92, 10.23, 30.48], [5.83, 10.23, 30.48], [2.92, 7.57, 30.49], [0.01, 7.57, 30.48], [1.45, 2.98, 31.29], [4.38, 2.94, 31.28], [1.46, 11.75, 31.44], [4.39, 6.04, 31.48], [1.44, 1.64, 32.9], [4.38, 4.24, 32.93], [1.46, 4.18, 32.93], [4.36, 1.69, 32.89], [0.01, 2.9, 33.78], [2.92, 2.9, 33.73], [0.38, 2.57, 56.94], [4.47, 4.19, 56.75], [2.13, 6.91, 56.75], [0.39, 5.55, 55.24], [3.3, 2.58, 55.16], [1.87, 4.02, 53.62], [4.74, 7.08, 53.62], [3.3, 5.55, 52.17], [0.39, 2.58, 52.17], [1.8, 6.99, 50.72], [4.8, 4.11, 50.72], [3.31, 2.57, 49.17], [0.39, 5.54, 49.16], [4.81, 6.99, 47.61], [1.81, 4.1, 47.61], [0.39, 2.58, 46.16], [3.3, 5.55, 46.16], [4.71, 4.02, 44.71], [1.89, 7.08, 44.71], [0.39, 5.54, 43.16], [3.31, 2.57, 43.16], [1.89, 4.02, 41.61], [4.72, 7.07, 41.61], [3.3, 5.55, 40.15], [0.39, 2.58, 40.16], [1.89, 7.11, 38.73], [4.78, 4.12, 38.64], [3.32, 8.57, 37.05], [0.36, 5.77, 37.24], [4.87, 7.12, 35.47], [1.49, 3.72, 36.06], [3.52, 5.06, 35.25], [0.38, 8.51, 56.94], [4.47, 10.13, 56.75], [2.13, 0.97, 56.75], [0.39, 11.49, 55.24], [3.3, 8.52, 55.16], [1.87, 9.96, 53.62], [4.74, 1.14, 53.62], [3.3, 11.49, 52.17], [0.39, 8.52, 52.17], [1.8, 1.05, 50.72], [4.8, 10.05, 50.72], [3.31, 8.51, 49.17], [0.39, 11.48, 49.16], [4.81, 1.05, 47.61], [1.81, 10.04, 47.61], [0.39, 8.52, 46.16], [3.3, 11.49, 46.16], [4.71, 9.96, 44.71], [1.89, 1.14, 44.71], [0.39, 11.48, 43.16], [3.31, 8.51, 43.16], [1.89, 9.96, 41.61], [4.72, 1.13, 41.61], [3.3, 11.49, 40.15], [0.39, 8.52, 40.16], [1.82, 1.02, 38.7], [4.76, 9.98, 38.74], [4.42, 3.02, 36.22], [0.47, 11.34, 37.28], [4.97, 0.49, 35.37], [1.85, 10.13, 35.56], [2.64, 0.93, 36.22]], "largest_force_eV_per_A": 0.073}, "notes_on_the_results": {"known_limit": "Our DFT code often warns that a k-mesh, which is shifted off Γ, lacks the crystal's symmetry. For 107 bulk crystals with that warning, the HSE06 gaps were within 0.1 eV of VASP's. Its effect on the slabs is untested. ", "warnings": ["The slab of CaNb₂O₄ carries a field, by which its levels are put 0.37 eV higher at the interface than in its middle. The values are less sure for that.", "Alone, the slab of CaNb₂O₄ has states deep in its gap, as a face that isn't fully reconstructed does. Its bare levels, the dipole and the work may therefore be far from a real surface's, and so may the line-up where the crystals hardly bond.", "Cu₂ZnSiTe₄'s bare levels, and so the dipole, are those of its partly filled plane, and may be far from a real surface's. So may the line-up, where the crystals hardly bond.", "The joined cell has next to no gap in r²SCAN, so the offsets depend on how the states there are filled.", "The joined cell has rearranged, moving an atom of Cu in Cu₂ZnSiTe₄ by 2.5 Å, and another search could end elsewhere.", "Alone, the slab of Cu₂ZnSiTe₄ has rearranged, moving an atom of Cu by 2.5 Å. Its bare levels are that slab's, and the work is measured against it."]}, "run_times": ["structure search with the learned potential PET-MAD and D3 (204 atoms): 778 s on 16 vCPUs (Intel Xeon).", "r²SCAN+rVV10 potentials and edges of a bulk crystal in our DFT code, 2 runs (8 to 28 atoms): 8 to 12 s each on 16 vCPUs (AMD EPYC, Intel Xeon).", "HSE06 band edges of a bulk crystal in our DFT code (28 atoms): 9 s on 60 vCPUs (AMD EPYC).", "HSE06 band edges of a bulk crystal in our DFT code (8 atoms): 17 s on 16 vCPUs (AMD EPYC).", "r²SCAN+rVV10 relaxation of a slab in our DFT code, 5 runs (64 to 204 atoms): 134 to 1,980 s each on 16 vCPUs (AMD EPYC).", "r²SCAN+rVV10 single point of a slab in our DFT code, 5 runs (64 to 204 atoms): 42 to 611 s each on 16 vCPUs (AMD EPYC, Intel Xeon)."]}